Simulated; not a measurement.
{"property": "segregation of a dopant, solute or vacancy to a planar fault", "host": "Ge", "host_structure": "diamond-cubic", "fault": "coherent twin boundary on (1 1 1)", "guest": "Bi on a site of Ge, neutral, with its carrier, as in a heavily doped crystal", "series": ["Guests on sites of Ge at the coherent twin boundary on (1 1 1) in diamond-cubic Ge"], "definition": "A segregation energy is that of the cell with the guest at a site, less that with it at the reference, 7.8 Å from the fault's middle. A negative one means that the fault binds the guest. The record is for this charge alone, which needn't be the stable one. The dopant's carrier stays in the cell, at 1.8×10²⁰ per cm³, so a shallow one stands for a heavily doped crystal, and not for a lone neutral dopant.", "method": "r²SCAN in VASP 6.6.1, with plane waves and PAW, in a fixed periodic cell of 240 sites, in which the faults lie 16 Å apart and the guest 13.9 Å from its images. The learned potential PET-MAD, which knows no charge, relaxed 20 starts, with the guest or its neighbours pushed off each site. r²SCAN relaxed every atom, from each ideal site, shaken and without symmetry. It took the PAW files Ge and Bi_d, and our own optimiser moved the atoms. Any Bader charges are critic2's, on VASP's grid, and any moments are within the PAW spheres. The plane waves had a cutoff of 350 eV, with Gaussian smearing of 0.05 eV, and energies are taken to zero width. It was relaxed on 3×3×1 k-points, and its energy is on 5×5×2. Each final structure was run with and without spin, on the coarser mesh, unless it had closed shells and a gap of over 0.4 eV, and the lower state kept. HSE06 and PBEsol repeated the main sites as single points on r²SCAN's structures, at 350 and 350 eV. The structures were scaled by 1.004 for PBEsol, which brings the pure host to that functional's own volume. HSE06 began from r²SCAN's spin, at the one k-point (¼, ¼, ¼) and with a coarser grid for the orbitals, and its energies add r²SCAN's change from those to its own mesh and grid. There is no spin–orbit coupling, and no vibration or temperature. Neighbours are listed out to 3.00 Å, or to 1.22 times the nearest one's distance if that is more. The clean fault's and the perfect crystal's values are from smaller cells, with their own meshes and cutoffs.", "known_errors": "No segregation energy has been checked against a measurement. Wider or longer cells moved ten guests' energies by 0.003 eV (3%) on average, and at most by 0.019. A search with about three times the starts, and harder shakes, changed one of 32 cases drawn at random by over 0.01 eV: an interstitial H, by 0.08. None of those guests had a lone pair. Any checks and tests that are quoted were made in another program, our DFT code, on like cells. On 33 cases in semiconductors, the two programs' segregation energies differed on average by 0.005 eV (2%) in r²SCAN and 0.004 (2%) in HSE06, and at most by 0.04 of 1.5 eV.", "doubts": ["Some of these results are doubtful; see the notes after them."], "segregation_energy_on_the_site_nearest_the_fault's_middle_eV": {"r2SCAN": -0.077, "HSE06": -0.069, "PBEsol": -0.072}, "agreement": "The methods agree on the sign. They span 0.008, or 11% of their mean size.", "sites": [{"height_ang": -1.24, "segregation_energy_eV": {"r2SCAN": -0.077, "HSE06": -0.069, "PBEsol": -0.072}, "r2SCAN": {"without_the_guest": {"stacking": "hexagonal", "neighbours_ang": "3 Ge at 2.460, 1 Ge at 2.479"}, "neighbours_ang": "3 Ge at 2.701, 1 Ge at 2.720", "move_off_the_site_ang": 0.01, "bader_charge_e": 0.0, "segregation_on_the_coarser_mesh_eV": -0.068}}, {"height_ang": -2.06, "segregation_energy_eV": {"r2SCAN": -0.057, "HSE06": -0.06, "PBEsol": -0.035}, "r2SCAN": {"without_the_guest": {"stacking": "cubic", "neighbours_ang": "4 Ge at 2.459"}, "neighbours_ang": "4 Ge at 2.702", "move_off_the_site_ang": 0.0, "bader_charge_e": 0.1, "segregation_on_the_coarser_mesh_eV": -0.032}}, {"height_ang": -4.52, "segregation_energy_eV": {"r2SCAN": 0.012}, "r2SCAN": {"without_the_guest": {"stacking": "cubic", "neighbours_ang": "4 Ge at 2.458"}, "neighbours_ang": "4 Ge at 2.696", "move_off_the_site_ang": 0.0, "bader_charge_e": 0.1, "segregation_on_the_coarser_mesh_eV": 0.007}}, {"height_ang": -5.33, "segregation_energy_eV": {"r2SCAN": 0.001}, "r2SCAN": {"without_the_guest": {"stacking": "cubic", "neighbours_ang": "4 Ge at 2.459"}, "neighbours_ang": "4 Ge at 2.699", "move_off_the_site_ang": 0.0, "bader_charge_e": 0.1, "segregation_on_the_coarser_mesh_eV": 0.0}}, {"height_ang": -7.79, "role": "the reference", "stands_at_eV": 0.0, "r2SCAN": {"without_the_guest": {"stacking": "cubic", "neighbours_ang": "4 Ge at 2.459"}, "neighbours_ang": "4 Ge at 2.698", "move_off_the_site_ang": 0.0, "bader_charge_e": 0.1}}], "relaxation_volume_at_the_reference_from_the_cell's_pressure_r2SCAN_ang3": 22.3, "clean_fault_r2SCAN": {"energy_mJ_per_m2": 33.8, "expansion_along_the_normal_ang": 0.009, "volume_for_each_site_ang3": 22.92}, "perfect_crystal_r2SCAN": {"space_group": "Fd-3m (227)", "unstrained_cell_to_which_the_indices_refer": {"a_ang": 5.68, "b_ang": 5.68, "c_ang": 5.68, "alpha": 90.0, "beta": 90.0, "gamma": 90.0}, "bulk_modulus_at_fixed_shape_and_sites_GPa": 73, "unstrained_gap_on_its_own_denser_mesh_eV": 0.37}, "structures_r2SCAN": {"about": "The atoms are those nearest the guest, in Å from it, with z along the fault's normal.", "cell_ang": [[12.049, -6.957, 0.0], [0.0, 13.913, 0.0], [0.0, 0.0, 32.812]], "at_a_height_of_-1.24_ang": ["Bi 0.000 0.000 0.000", "Ge 2.204 1.272 -0.906", "Ge 0.001 -2.545 -0.905", "Ge -2.203 1.273 -0.905", "Ge 0.002 0.001 2.720", "Ge -2.043 -3.524 0.005", "Ge 2.031 3.533 0.005", "Ge 4.075 -0.008 0.005", "Ge 2.045 -3.525 0.005", "Ge -4.075 -0.007 0.005", "Ge -2.031 3.534 0.005", "Ge 2.029 1.171 -3.344", "Ge 0.000 -2.342 -3.344", "Ge -2.028 1.171 -3.344", "Ge 0.001 -2.364 3.341", "Ge -2.046 1.183 3.341", "Ge 2.049 1.183 3.341"], "at_the_reference": ["Bi 0.000 0.000 0.000", "Ge 2.201 1.271 -0.903", "Ge 0.000 -2.542 -0.903", "Ge -2.202 1.272 -0.902", "Ge 0.000 0.000 2.700", "Ge 2.028 3.533 0.007", "Ge 4.073 -0.010 0.007", "Ge -2.046 -3.522 0.007", "Ge 2.046 -3.522 0.007", "Ge -4.074 -0.010 0.007", "Ge -2.028 3.533 0.007", "Ge -2.049 -1.182 3.324", "Ge 2.049 -1.183 3.324", "Ge 0.000 2.366 3.323", "Ge 2.029 1.172 -3.343", "Ge 0.000 -2.342 -3.343", "Ge -2.029 1.172 -3.342"]}, "notes_on_the_results": {"doubts": ["In HSE06 a structure had a closed gap at its one k-point."]}, "run_times": ["r²SCAN relaxation of the perfect crystal, in VASP (2 atoms): 169 s on 16 vCPUs (AMD EPYC).", "r²SCAN relaxation of a fault, with single points of it and of the perfect crystal, in VASP (20 atoms): 282 s on 32 vCPUs (AMD EPYC).", "a search of a guest's sites and forms on the learned potential PET-MAD (240 atoms): 105 s on 16 vCPUs (AMD EPYC).", "r²SCAN runs of the wide cell without a guest, in VASP, 2 runs (240 atoms): 2,224 to 7,865 s each on 32 vCPUs (AMD EPYC, Intel Xeon).", "r²SCAN relaxation and single point of a guest at one site, in VASP, 5 runs (240 atoms): 14,366 to 18,325 s each on 32 vCPUs (AMD EPYC).", "HSE06 single points on r²SCAN's structures, in VASP, 3 runs (240 atoms): 4,321 to 5,817 s each on 32 vCPUs (AMD EPYC).", "PBEsol search for the perfect crystal's volume, in VASP (2 atoms): 15 s on 16 vCPUs (AMD EPYC).", "PBEsol single points on r²SCAN's structures, in VASP, 3 runs (240 atoms): 6,978 to 8,372 s each on 32 vCPUs (AMD EPYC)."]}